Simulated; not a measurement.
{"material": "P6₃/mmc Zr₂InN(0001) on Fd-3m Si(111)", "family": "metals on semiconductors and insulators", "design": {"substrate": "Si", "film": "Zr2InN", "fit": 1}, "method": "One abrupt interface between two stoichiometric slabs in vacuum, at 0 K, with the film strained to the substrate. Indices are on the axes of each space group's standard setting. Each crystal was relaxed beforehand in r²SCAN+rVV10 in VASP. The learned potential PET-MAD ranked its faces and endings, and with D3 chose the arrangement, and but for magnetic metals and some other magnets set the film's thinning and inner displacements and each slab's far face, which DFT holds as they are. r²SCAN+rVV10 in our DFT code (PAW, 480 eV, dipole correction) relaxed up to 6 Å on each side of the interface, and the same atoms of each slab alone, for up to three pairs of endings. The values are those of the pair with the highest work of separation less the cost of its two cuts, which is the potential's less what the bare slabs gain in DFT. A bare slab of diamond, Si, Ge or SiC is then run again, as a single point, from parallel and opposed spins on its atoms that lack a fourth neighbour. If that lowers it by over 0.02 J/m², the joined cell is run from the same start. A cell that spin lowers by over 0.005 J/m², and leaves with a force of over 0.3 eV/Å, is relaxed again with it, and each cell's lowest state counts. That is done for the first pair of endings, and for any other that trails it by less than the first's bare slabs gain plus 0.15 J/m², and their ranking then counts each joined cell's gain too. Band edges are those of the unstrained bulk crystals in HSE06, plus any spin–orbit shift, lined up by the atoms' potentials in each slab's middle, and followed to the interface along any field there.", "check_against_measurements": {"summary": "The barriers were compared with published measurements on 249 pairs, whatever face was measured and with a pair's two barriers related by its measured gap, and were 0.45 eV off for electrons and 0.53 for holes (root mean square), with the largest misses on wide gaps. Their differences between two substrates under one metal beat predicting none, though for electrons only narrowly without the gaps of over 5 eV, but those between two metals on one substrate didn't: they were 0.44 eV off against 0.38, though 70% of those measured at 0.2 eV or more had the right sign. The works were compared with those of 62 pairs, mostly from liquid drops on ceramics or glass and then raised by 28% (the median by which the solid metals' calculated surface energies exceed their liquids' measured surface tensions), and were 0.76 J/m² too high on average, most of all on nitrides, SiC and diamond, and their differences were worse than predicting none (1.04 against 0.54 J/m²). The dipole is unchecked. Where two metals' barriers were calculated to differ by 0.65 eV or more, the measured difference was typically a third of that, so a ranking of metals is the calculation's, and may not hold in real contacts. The 25 electron barriers that were calculated at 0.6 eV or less, with 1.5 eV or more for holes, were 0.5 eV too low on average. About a fifth of the library was added after this comparison: most of its magnets, ordered alloys and semimetals, every crystal of over 24 atoms, and those with Pr, Nd or a noble gas. Eleven electron barriers with those metals, seven of them Cr's, were then 0.77 eV off, or 0.43 without Cr on BN, which was 2.2 eV too low. Three more were stopped unfinished.", "properties": {"electron barrier": {"bar": "missed, with an error in a change of substrate of 0.63 eV, against a bar of 0.40 and 1.31 for predicting no change", "least_change_taken_as_resolved": "0.65 eV"}, "hole barrier": {"bar": "missed, with an error in a change of substrate of 0.80 eV, against a bar of 0.40 and 1.71 for predicting no change", "least_change_taken_as_resolved": "0.8 eV"}}, "failed": {"a barrier's change between two metals on one substrate": "an error of 0.44 eV, against a bar of 0.40 and 0.38 for predicting no change", "work of separation": "an error in a change of 1.04 J/m², against a bar of 0.45 and 0.54 for predicting no change"}}, "known_limit": "Against measurements of liquid metals on crystals with a gap, this method's works of separation did worse than predicting no change. They are those of ideal, clean faces, and can be many times the measured ones, above all on diamond, SiC and nitrides. Our DFT code often warns that a k-mesh, which is shifted off Γ, lacks the crystal's symmetry. For 107 bulk crystals with that warning, the HSE06 gaps were within 0.1 eV of VASP's. Its effect on the slabs is untested.", "warnings": ["Nothing tests how far the two crystals would react in time, or whether this interface could be grown. Other faces, endings or oxygen contents can give very different values."], "caution": "Some of these results are doubtful; see the notes after them.", "substrate": {"formula": "Si", "space_group": "Fd-3m", "lattice_lengths_A": [5.431, 5.431, 5.431], "face": "(111)", "cells_in_the_ending": 1, "outer_planes_before_relaxing": "Si, Si at 0.8 Å", "hse06_gap_eV": 1.12, "r2scan_rvv10_gap_without_spin_orbit_coupling_eV": 0.72, "spin_orbit_coupling_included": false, "bare_ionisation_energy_eV": 5.17, "bare_electron_affinity_eV": 4.05}, "film": {"formula": "Zr2InN", "space_group": "P6_3/mmc", "lattice_lengths_A": [3.285, 3.285, 14.876], "face": "(0001)", "cells_in_the_ending": 1, "outer_planes_before_relaxing": "Zr, N at 1.3 Å, Zr at 2.5 Å", "on_the_relaxed_bare_face": "each element's outermost atom lies at a depth of 0.0 Å for Zr, 1.2 Å for N and 4.9 Å for In", "note": "The lattice lengths are the unstrained crystal's, and the bare levels the strained film's.", "bare_work_function_eV": 4.61}, "fit": "4 cells of Zr₂InN(0001) on 3 of Si(111), with [2-1-10] along [1-21], in 38.3 Å² and 83 atoms; the film is strained by +1.2% and +1.2% in the plane and −1.1% along its normal", "values": {"electron_barrier_eV": 0.36, "hole_barrier_eV": 0.76, "work_of_separation_J_per_m2": 3.41, "shortest_distance_across_A": 2.62, "interface_dipole_eV": 0.2}, "standard_errors": {}, "definitions": {"electron_barrier_eV": "The substrate's conduction edge less the Fermi level.", "hole_barrier_eV": "The Fermi level less the substrate's valence edge.", "work_of_separation_J_per_m2": "The energy to part the interface into two relaxed slabs, with the film still strained.", "shortest_distance_across_A": "The shortest distance between an atom of the substrate and one of the film.", "interface_dipole_eV": "How far joining raises the film's levels against the substrate's, from where a common vacuum level puts them."}, "search": ["the learned potential PET-MAD, with D3's dispersion, relaxed 32 placings of 2 pairs of endings, and has a work of separation of 3.49 J/m² for this one", "Si ends, before relaxing and in one cell of its face, in Si, Si at 0.8 Å", "Zr₂InN ends, before relaxing and in one cell of its face, in Zr, N at 1.3 Å, Zr at 2.5 Å", "the far face of Si, away from the interface, is capped with hydrogen, which the count of atoms includes"], "other_endings": [], "bonding": "shortest distance across 2.62 Å (Zr–Si, the film's atom first); contacts within 1.17 times their covalent radii and 0.7 Å of both atoms' shortest: Zr–Si 26.1 per nm² at 2.62–3.14 Å", "structure": {"cell_A": [[0.0, 6.652, 0.0], [-5.76, -3.326, 0.0], [0.0, 0.0, 51.84]], "symbols": "Si Si Si Si Si Si Si Si Si Si Si Si Si Si Si Si H Si Si Si Si Si Si Si Si Si Si Si Si Si Si Si Si H Si Si Si Si Si Si Si Si Si Si Si Si Si Si Si Si H In Zr N Zr In Zr N Zr In Zr N Zr In Zr N Zr In Zr N Zr In Zr N Zr In Zr N Zr In Zr N Zr", "substrate_atoms": 51, "positions_from_the_learned_potential_A": [[-3.83, 0.0, 8.12], [-1.91, 1.11, 8.88], [-1.91, 1.11, 11.23], [-3.83, 2.22, 12.01], [-3.84, 2.22, 14.36], [-3.84, -0.0, 15.14], [-3.84, -0.0, 17.49], [-1.92, 1.11, 18.27], [-1.92, 1.11, 20.63], [-3.84, 2.22, 21.41], [-3.84, 2.22, 23.76], [-3.84, 0.0, 24.55], [-3.89, -0.03, 26.9], [-1.93, 1.12, 27.45], [-1.93, 1.2, 29.72], [-3.75, 2.13, 30.76], [-3.83, 0.01, 6.63], [-5.75, 3.33, 8.12], [-3.83, 4.44, 8.88], [-3.83, 4.44, 11.23], [-5.75, -1.11, 12.01], [-0.0, 2.22, 14.36], [-5.76, 3.33, 15.14], [-5.76, 3.33, 17.49], [-3.84, -2.22, 18.27], [-3.84, -2.22, 20.63], [-5.76, -1.11, 21.41], [-5.76, -1.11, 23.76], [-5.76, 3.33, 24.55], [-5.74, 3.29, 26.91], [-3.85, 4.42, 27.75], [-3.82, 4.43, 30.14], [-0.1, 2.06, 30.78], [-5.75, 3.33, 6.63], [-1.91, 3.33, 8.12], [-5.75, 1.11, 8.88], [-5.75, 1.11, 11.23], [-1.91, 5.55, 12.01], [-1.92, -1.11, 14.36], [-1.92, 3.33, 15.14], [-1.92, 3.33, 17.49], [-0.0, 4.43, 18.27], [-0.0, 4.43, 20.63], [-1.92, 5.54, 21.41], [-1.92, 5.54, 23.76], [-1.92, 3.33, 24.55], [-1.92, 3.38, 26.88], [-0.01, 4.41, 27.79], [-0.03, 4.42, 30.22], [-1.93, -0.85, 30.7], [-1.91, 3.33, 6.63], [-0.05, 4.78, 45.21], [-4.86, -0.21, 42.73], [-1.02, 3.12, 41.53], [-0.06, 4.78, 40.28], [-4.86, -0.21, 37.83], [-0.05, 4.78, 35.42], [-0.99, 3.08, 34.17], [-4.85, -0.16, 32.96], [-0.05, 1.45, 45.21], [-4.86, 3.12, 42.73], [-1.02, -0.21, 41.53], [-0.06, 1.45, 40.28], [-4.86, 3.12, 37.83], [-0.06, 1.44, 35.4], [-1.02, -0.23, 34.18], [-4.88, 3.16, 32.93], [-2.93, 3.11, 45.21], [-1.98, 1.45, 42.73], [-3.9, 1.45, 41.53], [-2.94, 3.12, 40.28], [-1.98, 1.45, 37.83], [-2.93, 3.1, 35.39], [-3.9, 1.48, 34.2], [-1.97, 1.4, 32.87], [-2.93, -0.21, 45.21], [-1.98, 4.78, 42.73], [-3.9, -1.87, 41.53], [-2.94, -0.21, 40.28], [-1.98, 4.78, 37.83], [-2.94, -0.21, 35.4], [-3.92, -1.86, 34.15], [-1.99, 4.73, 33.02]], "relaxed_positions_A": [[-3.83, 0.0, 8.12], [-1.91, 1.11, 8.88], [-1.91, 1.11, 11.23], [-3.83, 2.22, 12.01], [-3.84, 2.22, 14.36], [-3.84, 0.0, 15.14], [-3.84, 0.0, 17.49], [-1.92, 1.11, 18.27], [-1.92, 1.11, 20.63], [-3.84, 2.22, 21.41], [-3.84, 2.22, 23.76], [-3.84, 0.0, 24.55], [-3.91, 0.04, 26.91], [-1.92, 1.12, 27.5], [-1.91, 1.13, 29.8], [-3.57, 2.34, 30.8], [-3.83, 0.01, 6.63], [-5.75, 3.33, 8.12], [-3.83, 4.44, 8.88], [-3.83, 4.44, 11.23], [-5.75, -1.11, 12.01], [0.0, 2.22, 14.36], [-5.76, 3.33, 15.14], [-5.76, 3.33, 17.49], [-3.84, -2.22, 18.27], [-3.84, -2.22, 20.63], [-5.76, -1.11, 21.41], [-5.76, -1.11, 23.76], [-5.76, 3.33, 24.55], [-5.75, 3.26, 26.91], [-3.84, 4.44, 27.54], [-3.83, 4.45, 29.85], [-0.02, 1.94, 30.81], [-5.75, 3.33, 6.63], [-1.91, 3.33, 8.12], [-5.75, 1.11, 8.88], [-5.75, 1.11, 11.23], [-1.91, 5.55, 12.01], [-1.92, -1.11, 14.36], [-1.92, 3.33, 15.14], [-1.92, 3.33, 17.49], [0.0, 4.43, 18.27], [0.0, 4.43, 20.63], [-1.92, 5.54, 21.41], [-1.92, 5.54, 23.76], [-1.92, 3.33, 24.55], [-1.85, 3.38, 26.91], [0.0, 4.44, 27.98], [0.0, 4.46, 30.73], [-2.14, -0.91, 30.81], [-1.91, 3.33, 6.63], [0.01, 4.47, 45.33], [-4.8, -0.51, 42.86], [-0.96, 2.81, 41.65], [-0.0, 4.47, 40.4], [-4.8, -0.52, 37.96], [0.0, 4.47, 35.53], [-0.94, 2.78, 34.3], [-4.81, -0.48, 33.07], [0.01, 1.15, 45.33], [-4.8, 2.81, 42.86], [-0.96, -0.51, 41.65], [-0.0, 1.15, 40.4], [-4.8, 2.81, 37.96], [-0.0, 1.13, 35.49], [-0.98, -0.52, 34.3], [-4.83, 2.77, 33.06], [-2.87, 2.81, 45.33], [-1.92, 1.15, 42.86], [-3.84, 1.15, 41.65], [-2.88, 2.81, 40.4], [-1.92, 1.15, 37.96], [-2.87, 2.81, 35.48], [-3.83, 1.17, 34.31], [-1.92, 1.14, 32.94], [-2.87, -0.52, 45.33], [-1.92, 4.47, 42.86], [-3.84, -2.18, 41.65], [-2.88, -0.51, 40.4], [-1.92, 4.47, 37.96], [-2.88, -0.51, 35.49], [-3.84, -2.18, 34.27], [-1.87, 4.46, 33.08]], "largest_force_eV_per_A": 0.064}, "spins_of_the_dangling_bonds": ["from a start with opposed spins, and in our DFT code's spheres, the 3 atoms with dangling bonds on Si's joining face keep 0.22 to 0.23 µB, of both signs, when it's bare, and next to none in the joined cell", "spin on the dangling bonds of its joining face lowers Si's bare slab by 0.21 J/m², once it's relaxed again", "starting the dangling bonds with spin lowers the joined cell by next to nothing"], "notes_on_the_results": {"warnings": ["Alone, the slab of Si isn't fully reconstructed, and only its spins keep states out of the depths of its gap. Its bare levels, the dipole and the work may therefore be far from a real surface's, and so may the line-up where the crystals hardly bond.", "The dangling bonds' spins were started only in the collinear ways that the method names, on structures that were found without them. r²SCAN often favours magnetism too much, and the real face may have none.", "DFT also relaxed another pair of endings, which ranked 1.15 J/m² behind before those spins were tried. That is more than the spins are likely to make up, so it wasn't run with them, and its values aren't given."]}, "run_times": ["structure search with the learned potential PET-MAD and D3 (83 atoms): 185 s on 16 vCPUs (AMD EPYC).", "r²SCAN+rVV10 potentials and edges of a bulk crystal in our DFT code (2 atoms): 5 s on 16 vCPUs (Intel Xeon).", "HSE06 band edges of a bulk crystal in our DFT code (2 atoms): 6 s on 16 vCPUs (Intel Xeon).", "r²SCAN+rVV10 relaxation of a slab in our DFT code, 5 runs (32 to 83 atoms): 33 to 420 s each on 16 vCPUs (AMD EPYC, Intel Xeon).", "r²SCAN+rVV10 single point of a slab in our DFT code, 5 runs (32 to 83 atoms): 21 to 179 s each on 16 vCPUs (AMD EPYC, Intel Xeon).", "r²SCAN+rVV10 single point of a slab, from further starts of its spins, in our DFT code, 4 runs (51 to 83 atoms): 62 to 294 s each on 16 vCPUs (AMD EPYC, Intel Xeon).", "r²SCAN+rVV10 relaxation of a slab, from further starts of its spins, in our DFT code (51 atoms): 189 s on 16 vCPUs (AMD EPYC).", "HSE06 band edges of Si, at listed points and over the zone, in our DFT code (2 atoms): 7 s on 16 vCPUs (AMD EPYC)."]}